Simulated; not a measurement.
{"formula": "Li4NAt", "space_group": "Pbcm", "property": "orbital make-up of the electronic states", "method": {"name": "r²SCAN, with Löwdin's projections of the states", "program": "our DFT code", "known_error": "In our tests on 61 crystals, our DFT code and VASP agreed within 0.05 eV on a centre and 1 point on a share nine times in ten, but another choice of orbitals often changes a share by 10 to 60% of itself, and typically moves a centre by 0.1 eV, or by 0.3 for an early metal's d and 0.7 for a metal's p."}, "notes": ["Our DFT code projects the states on free atoms' orbitals, made orthogonal by Löwdin's method, and our own script averages over energy, so counts and shares are approximate.", "A shell's centre is the mean energy of the middle 80% of its filled states, over all its element's atoms, and its marks are the means around their 10% and 90% points. Its count includes its share of the bonds, so a formally empty shell has one too.", "What a shell has below the lowest energy that is counted, as in the 2s bands of N, O and F, is left out, so its count can be short.", "Energies are from the valence-band top, and states are counted down to −12 eV. A shell may have gaps between its marks, so its centre is a mean and needn't be a level. Weight in a distant band can pull a mark far out, and the centre too.", "The shares of the highest filled and the lowest empty state are means over any states that are degenerate with them. Those within 0.3 eV can differ, since a flatter band nearby can outweigh that state.", "These states are calculated without spin–orbit coupling, which would split At 6p.", "The remaining notes are on the crystal's structure and ground state.", "Rough estimates, from structures that learned potentials relaxed, put some other structures of this formula higher, and DFT didn't calculate them.", "Nearly all the compounds of At from which the hull is built are copies of like elements' compounds, so a missing competing phase is likelier than usual.", "Spin–orbit coupling, left out unless a result names it, is strong in At. In our r²SCAN tests it raised four astatides' formation energies by 0.2 eV per At atom, lowered KAtF₄'s by as much, and narrowed the astatides' gaps by up to 0.9 eV.", "The gap in r²SCAN is typically 20 to 30% too narrow, by our tests."], "caution": "Some of these results are doubtful; see the notes after them.", "structure": {"cell": {"a": 7.19, "b": 8.02, "c": 7.84}, "sites": [["Li", "4c", -0.0108, 0.25, 0], ["Li", "4d", 0.0229, 0.0045, 0.25], ["Li", "8e", 0.2621, 0.0116, 0.5188], ["N", "4a", 0, 0, 0], ["At", "4d", 0.4848, 0.1717, 0.25]], "relaxed_in": "r²SCAN", "starting_structure": "a guess, made by putting other elements into another crystal's structure, with its cell estimated from like compounds, by learned potentials and a fit to DFT's volumes"}, "values": {"filled_shells": {"N 2p": {"electrons_per_atom": 4.9, "centre_eV": -0.35, "lower_mark_eV": -0.7, "upper_mark_eV": -0.1}, "At 6p": {"electrons_per_atom": 5.6, "centre_eV": -2.69, "lower_mark_eV": -3.8, "upper_mark_eV": -1.3}}, "shares_within_0.3_eV_of_the_valence_band_top_percent": {"N 2p": 85, "At 6p": 4, "the rest": 12}, "shares_within_0.3_eV_of_the_conduction_band_bottom_percent": {"N 2p": 4, "At 6p": 2, "the rest": 94}, "shares_of_the_highest_filled_state_percent": {"N 2p": 92, "the rest": 7}, "shares_of_the_lowest_empty_state_percent": {"the rest": 100}}, "ground_state": {"method": "r²SCAN", "program": "our DFT code", "energy_above_hull_meV_per_atom": 27, "magnetic_order": "none"}, "notes_on_the_results": {"notes": ["The rest of the states lies in shells that aren't named, such as most elements' outer s, or in no orbital, as between the atoms. At the conduction-band bottom it is so large that the named shells are a poor description. Most metals' empty p shells aren't projected on, so their neighbours' counts and shares take in part of that weight."]}, "run_times": {"this_property": ["Our DFT code, r²SCAN single point with density of states (24 atoms, 48 k-points, 392-point k-mesh for the density of states): 18 s on 16 vCPUs (AMD EPYC)."]}}